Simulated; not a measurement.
{"material": "R-3m Ba₃V₂O₈(01-12) on Ia-3 La₂O₃(110)", "family": "junctions of semiconductors and insulators", "design": {"substrate": "La2O3 Ia-3", "film": "Ba3V2O8", "fit": 1}, "method": "One abrupt interface between two stoichiometric slabs in vacuum, at 0 K, with the film strained to the substrate. Indices are on the axes of each space group's standard setting. Each crystal was relaxed beforehand in r²SCAN+rVV10 in VASP. The learned potential PET-MAD ranked its faces and endings, and with D3 chose the arrangement, and but for magnetic metals and some other magnets set the film's thinning and inner displacements and each slab's far face, which DFT holds as they are. r²SCAN+rVV10 in our DFT code (PAW, 480 eV, dipole correction) relaxed up to 6 Å on each side of the interface, and the same atoms of each slab alone, for up to three pairs of endings. The values are those of the pair with the highest work of separation less the cost of its two cuts, which is the potential's less what the bare slabs gain in DFT. Band edges are those of the unstrained bulk crystals in HSE06, plus any spin–orbit shift from r²SCAN in VASP, lined up by the atoms' potentials in each slab's middle, and followed to the interface along any field there.", "check_against_measurements": {"summary": "The valence offsets were compared with published measurements on 103 pairs, whatever face was measured, and the conduction offsets on 40, many of them derived from measured gaps. They were 0.91 and 0.93 eV off (root mean square). Half of the valence offsets were within 0.38 eV, but 19 missed by over 1 eV, and the worst by 3.9 eV. Sorted afterwards, those with a face that is said to be made neutral by a partly filled plane, or with a warning of a field, did no better than predicting no change, and those with a gap of over 6 eV were about 1.2 eV off. The work and the dipole are unchecked. About a fifth of the library was added after this comparison: most of its magnets, ordered alloys and semimetals, every crystal of over 24 atoms, and those with Pr, Nd or a noble gas.", "properties": {"valence offset": {"bar": "missed, with a mean error in a change of 0.92 eV, against a bar of 0.35 and 1.76 for predicting no change", "least_change_taken_as_resolved": "0.95 eV"}, "conduction offset": {"bar": "missed, with a mean error in a change of 0.70 eV, against a bar of 0.35 and 1.42 for predicting no change", "least_change_taken_as_resolved": "0.95 eV"}}}, "known_limit": "Our DFT code often warns that a k-mesh, which is shifted off Γ, lacks the crystal's symmetry. For 107 bulk crystals with that warning, the HSE06 gaps were within 0.1 eV of VASP's. Its effect on the slabs is untested.", "warnings": ["Only those faces of La₂O₃ that have small cells were tried, so it may have one of lower energy.", "Nothing tests how far the two crystals would react in time, or whether this interface could be grown. Other faces, endings or oxygen contents can give very different values."], "substrate": {"formula": "La2O3", "space_group": "Ia-3", "lattice_lengths_A": [11.335, 11.335, 11.335], "face": "(110)", "cells_in_the_ending": 1, "outer_planes_before_relaxing": "La₃O₄, LaO₂ at 0.4 Å, LaO₃ at 2.0 Å, La₃O₃ at 2.4 Å", "on_the_relaxed_bare_face": "each element's outermost atom lies at a depth of 0.0 Å for La and 0.0 Å for O", "hse06_gap_eV": 4.91, "r2scan_rvv10_gap_without_spin_orbit_coupling_eV": 3.78, "spin_orbit_coupling_included": true, "bare_ionisation_energy_eV": 5.04, "bare_electron_affinity_eV": 0.13}, "film": {"formula": "Ba3V2O8", "space_group": "R-3m", "lattice_lengths_A": [5.751, 5.751, 21.286], "face": "(01-12)", "cells_in_the_ending": 1, "outer_planes_before_relaxing": "BaO, O at 0.5 Å, V at 1.2 Å, BaO₄ at 2.1 Å", "on_the_relaxed_bare_face": "each element's outermost atom lies at a depth of 0.0 Å for O, 0.5 Å for Ba and 1.3 Å for V", "note": "The lattice lengths are the unstrained crystal's, and the bare levels the strained film's.", "hse06_gap_eV": 5.34, "r2scan_rvv10_gap_without_spin_orbit_coupling_eV": 4.16, "spin_orbit_coupling_included": true, "bare_ionisation_energy_eV": 6.82, "bare_electron_affinity_eV": 1.48}, "fit": "2 cells of Ba₃V₂O₈(01-12) on 1 of La₂O₃(110), with [2-201] along [1-1-1], in 90.8 Å² and 204 atoms; the film is strained by +2.3% and −1.5% in the plane and −0.2% along its normal", "values": {"valence_offset_eV": -1.13, "conduction_offset_eV": -0.7, "work_of_separation_J_per_m2": 1.01, "shortest_distance_across_A": 2.34, "interface_dipole_eV": 0.65, "alignment": "staggered (type II), with the lower conduction edge in Ba₃V₂O₈ and the higher valence edge in La₂O₃"}, "standard_errors": {"valence_offset_eV": 0.03, "conduction_offset_eV": 0.03, "interface_dipole_eV": 0.03, "shortest_distance_across_A": 0.02}, "definitions": {"valence_offset_eV": "The film's valence edge less the substrate's.", "conduction_offset_eV": "The film's conduction edge less the substrate's.", "work_of_separation_J_per_m2": "The energy to part the interface into two relaxed slabs, with the film still strained.", "shortest_distance_across_A": "The shortest distance between an atom of the substrate and one of the film.", "interface_dipole_eV": "How far joining raises the film's levels against the substrate's, from where a common vacuum level puts them.", "standard_errors": "Rough allowances for tied endings, a field in a slab, charge in r²SCAN's bands or a semimetal's gap on the k-mesh. They aren't statistical, and leave out the method's own error."}, "search": ["the learned potential PET-MAD, with D3's dispersion, relaxed 64 placings of 2 pairs of endings, and has a work of separation of 1.12 J/m² for this one", "La₂O₃ ends, before relaxing and in one cell of its face, in La₃O₄, LaO₂ at 0.4 Å, LaO₃ at 2.0 Å, La₃O₃ at 2.4 Å", "Ba₃V₂O₈ ends, before relaxing and in one cell of its face, in BaO, O at 0.5 Å, V at 1.2 Å, BaO₄ at 2.1 Å"], "other_endings": ["in the same DFT with La₂O₃ ending in LaO₃, La₃O₃ at 0.4 Å, La₃O₄ at 2.2 Å, LaO₂ at 2.5 Å, which ranks 0.01 J/m² behind: valence offset −1.07 eV, conduction offset −0.64 eV, dipole +0.58 eV and work of separation 1.00 J/m², with a bare ionisation energy of 5.17 eV for La₂O₃ and O–La nearest across (its joined cell's furthest atom, of O, moved 0.84 Å)", "another pair of endings ties with the first, in this ranking or in the potential's alone, so its values could have come first"], "bonding": "shortest distance across 2.34 Å (O–La, the film's atom first); contacts within 1.17 times their covalent radii and 0.7 Å of both atoms' shortest: O–La 4.4 per nm² at 2.34–2.62 Å, Ba–O 3.3 per nm² at 2.57–2.82 Å", "structure": {"cell_A": [[9.816, 0.0, 0.0], [-3.272, 9.255, 0.0], [0.0, 0.0, 51.2]], "symbols": "O La O O La La O O La O La O O O La La O O O La O La O O La La O O La O La O O O La La O O O La O La O O La La O O La O La O O O La La O O O La O La O O La La O O La O La O O O La La O O O La O La O O La La O O La O La O O O La La O O O La O Ba O V O O Ba O O V O Ba O O Ba O V O O Ba O O V O Ba O O Ba O V O O Ba O O V O Ba O O Ba O V O O Ba O O V O Ba O O Ba O V O O Ba O O V O Ba O O Ba O V O O Ba O O V O Ba O O Ba O V O O Ba O O V O Ba O O Ba O V O O Ba O O V O Ba O", "substrate_atoms": 100, "positions_from_the_learned_potential_A": [[0.89, 4.56, 6.71], [4.71, 0.27, 6.77], [4.1, 2.51, 6.78], [7.11, 6.4, 6.91], [1.66, 2.4, 7.0], [4.95, 6.99, 6.97], [2.65, 7.5, 6.99], [-0.66, 2.12, 7.25], [-1.37, 4.48, 7.16], [2.57, 0.05, 7.32], [1.82, 5.77, 8.49], [5.63, 8.33, 8.65], [5.63, 0.94, 8.74], [4.32, 5.66, 8.69], [4.75, 3.27, 8.87], [-1.8, 7.83, 8.78], [7.13, 3.61, 8.97], [2.26, 3.37, 9.02], [-0.55, 5.78, 8.97], [8.03, 1.32, 9.09], [-0.79, 9.17, 10.57], [4.72, 7.08, 10.67], [2.24, 6.9, 10.63], [-0.53, 2.46, 10.79], [-1.62, 4.64, 10.87], [4.9, 0.01, 10.87], [7.09, 6.81, 10.92], [4.31, 2.36, 11.08], [1.83, 2.19, 11.08], [7.34, 0.05, 11.16], [-1.45, 7.97, 12.62], [7.1, 3.46, 12.69], [4.31, 5.95, 12.71], [-0.55, 5.64, 12.78], [1.82, 6.05, 12.85], [8.37, 1.42, 12.85], [2.23, 3.67, 12.92], [0.9, 8.36, 12.99], [0.9, 0.9, 13.01], [4.72, 3.6, 13.08], [4.17, 9.25, 14.56], [7.99, 4.76, 14.63], [-2.49, 7.17, 14.65], [4.06, 2.02, 14.77], [4.91, 6.94, 14.86], [1.64, 2.31, 14.86], [-0.78, 2.61, 14.95], [2.49, 6.72, 15.07], [1.82, 9.12, 15.08], [5.65, 4.64, 15.16], [8.37, 1.02, 16.63], [2.38, 3.73, 16.7], [-0.9, 5.52, 16.72], [1.04, 0.95, 16.79], [-1.82, 7.83, 16.86], [4.72, 3.21, 16.86], [0.55, 8.24, 16.93], [5.5, 7.94, 17.0], [5.99, 1.17, 17.02], [1.45, 5.92, 17.09], [5.76, 4.56, 18.56], [1.45, 2.45, 18.63], [8.77, 2.27, 18.65], [2.72, 7.07, 18.77], [4.91, 0.0, 18.86], [-1.64, 4.63, 18.86], [3.82, 2.18, 18.95], [-2.23, 6.98, 19.07], [5.09, 6.81, 19.09], [0.78, 4.7, 19.16], [5.09, 3.33, 20.69], [0.5, 8.07, 20.66], [1.06, 1.27, 20.67], [5.98, 1.0, 20.81], [8.36, 1.38, 20.79], [1.84, 6.05, 20.83], [5.49, 8.28, 20.93], [7.44, 3.73, 20.93], [4.18, 5.51, 21.0], [-1.86, 8.21, 21.1], [0.93, 4.57, 22.45], [4.65, 0.11, 22.67], [4.0, 2.51, 22.67], [7.3, 6.68, 22.82], [1.62, 2.29, 22.87], [4.91, 6.84, 22.96], [2.5, 7.25, 22.89], [9.05, 2.08, 22.94], [-1.5, 4.52, 23.04], [-0.97, 9.18, 23.28], [1.75, 5.6, 24.47], [5.62, 8.32, 24.76], [5.52, 0.78, 24.69], [4.16, 5.52, 24.77], [4.63, 3.19, 24.99], [-1.81, 7.77, 24.89], [6.81, 3.42, 24.32], [2.07, 3.26, 25.0], [-0.6, 5.82, 24.85], [7.72, 1.22, 24.6], [5.54, 6.61, 44.49], [3.38, 4.82, 43.93], [4.55, 0.52, 43.69], [6.5, 6.04, 43.21], [2.79, 6.88, 42.41], [1.2, 4.62, 42.42], [0.05, 7.08, 42.2], [3.82, 2.76, 42.27], [5.48, 5.02, 42.21], [3.46, 8.19, 41.52], [-1.06, 4.46, 40.78], [3.28, 4.82, 40.41], [4.44, 7.5, 40.29], [-0.97, 7.75, 39.85], [6.74, 5.83, 39.71], [1.35, 6.25, 39.35], [0.06, 7.09, 38.64], [3.01, 3.33, 37.96], [4.47, 5.65, 38.01], [3.46, 8.15, 37.8], [0.64, 8.35, 37.65], [-0.82, 6.03, 37.61], [3.59, 4.6, 36.97], [2.29, 5.43, 36.25], [3.42, 1.24, 35.95], [4.62, 3.99, 35.75], [2.42, 8.77, 35.35], [0.35, 6.88, 35.16], [4.76, 7.34, 34.87], [3.46, 8.15, 34.14], [-0.13, 9.03, 33.46], [-1.95, 6.72, 33.5], [3.59, 4.59, 33.3], [0.76, 4.79, 33.14], [2.58, 7.1, 33.11], [3.72, 1.04, 32.47], [2.42, 1.87, 31.74], [0.31, 6.95, 31.46], [4.75, 0.39, 31.26], [2.56, 5.23, 30.8], [3.75, 7.94, 30.63], [4.82, 3.63, 30.31], [3.58, 4.56, 29.59], [-0.2, 5.57, 28.66], [1.41, 7.78, 29.04], [3.71, 1.07, 28.9], [4.3, 5.86, 28.72], [2.6, 3.53, 28.65], [0.55, 6.9, 27.87], [-0.58, 7.96, 27.13], [0.5, 3.37, 27.1], [1.71, 6.29, 26.76], [2.27, 1.98, 44.49], [0.11, 0.19, 43.93], [7.82, 5.15, 43.69], [3.22, 1.41, 43.21], [-0.48, 2.25, 42.41], [4.47, 9.24, 42.42], [6.6, 2.46, 42.2], [7.09, 7.39, 42.27], [2.21, 0.39, 42.21], [0.19, 3.56, 41.52], [2.21, 9.09, 40.78], [0.01, 0.19, 40.41], [1.17, 2.88, 40.29], [5.58, 3.13, 39.85], [3.47, 1.2, 39.71], [7.9, 1.63, 39.35], [6.6, 2.46, 38.64], [6.28, 7.96, 37.96], [1.2, 1.02, 38.01], [0.19, 3.53, 37.8], [7.18, 3.72, 37.65], [5.72, 1.4, 37.61], [-2.96, 9.23, 36.97], [8.83, 0.8, 36.25], [6.7, 5.87, 35.95], [-1.92, 8.62, 35.75], [-0.85, 4.14, 35.35], [6.89, 2.26, 35.16], [1.49, 2.71, 34.87], [0.19, 3.53, 34.14], [6.41, 4.4, 33.46], [4.6, 2.09, 33.5], [-2.96, 9.22, 33.3], [7.31, 0.16, 33.14], [-0.69, 2.47, 33.11], [6.99, 5.67, 32.47], [5.72, 6.48, 31.67], [6.83, 2.29, 31.5], [-1.76, 5.0, 31.3], [9.15, 0.59, 30.77], [0.48, 3.28, 30.71], [-1.68, 8.26, 30.21], [-2.93, 9.2, 29.53], [6.52, 0.78, 28.92], [7.89, 3.18, 29.03], [6.94, 5.71, 29.06], [1.01, 1.28, 28.69], [5.93, 8.15, 28.56], [7.05, 2.1, 28.0], [5.66, 2.81, 27.3], [4.04, 7.58, 26.82], [8.23, 1.61, 26.83]], "relaxed_positions_A": [[0.89, 4.56, 6.71], [4.71, 0.27, 6.77], [4.1, 2.51, 6.78], [7.11, 6.4, 6.91], [1.66, 2.4, 7.0], [4.95, 6.99, 6.97], [2.65, 7.5, 6.99], [-0.66, 2.12, 7.25], [-1.37, 4.48, 7.16], [2.57, 0.05, 7.32], [1.82, 5.77, 8.49], [5.63, 8.33, 8.65], [5.63, 0.94, 8.74], [4.32, 5.66, 8.69], [4.75, 3.27, 8.87], [-1.8, 7.83, 8.78], [7.13, 3.61, 8.97], [2.26, 3.37, 9.02], [-0.55, 5.78, 8.97], [8.03, 1.32, 9.09], [-0.79, 9.17, 10.57], [4.72, 7.08, 10.67], [2.24, 6.9, 10.63], [-0.53, 2.46, 10.79], [-1.62, 4.64, 10.87], [4.9, 0.01, 10.87], [7.09, 6.81, 10.92], [4.31, 2.36, 11.08], [1.83, 2.19, 11.08], [7.34, 0.05, 11.16], [-1.45, 7.97, 12.62], [7.1, 3.46, 12.69], [4.31, 5.95, 12.71], [-0.55, 5.64, 12.78], [1.82, 6.05, 12.85], [8.37, 1.42, 12.85], [2.23, 3.67, 12.92], [0.9, 8.36, 12.99], [0.9, 0.9, 13.01], [4.72, 3.6, 13.08], [4.17, 9.25, 14.56], [7.99, 4.76, 14.63], [-2.49, 7.17, 14.65], [4.06, 2.02, 14.77], [4.91, 6.94, 14.86], [1.64, 2.31, 14.86], [-0.78, 2.61, 14.95], [2.49, 6.72, 15.07], [1.82, 9.12, 15.08], [5.65, 4.64, 15.16], [8.37, 1.02, 16.63], [2.38, 3.73, 16.7], [-0.9, 5.52, 16.72], [1.04, 0.95, 16.79], [-1.82, 7.83, 16.86], [4.72, 3.21, 16.86], [0.55, 8.24, 16.93], [5.5, 7.94, 17.0], [5.99, 1.17, 17.02], [1.45, 5.92, 17.09], [5.76, 4.56, 18.56], [1.45, 2.45, 18.63], [8.77, 2.27, 18.65], [2.72, 7.07, 18.77], [4.91, 0.0, 18.86], [-1.64, 4.63, 18.86], [3.82, 2.18, 18.95], [-2.23, 6.98, 19.07], [5.09, 6.81, 19.09], [0.78, 4.7, 19.16], [5.09, 3.32, 20.68], [0.52, 8.08, 20.71], [1.06, 1.26, 20.7], [5.99, 1.0, 20.84], [8.36, 1.39, 20.8], [1.84, 6.05, 20.83], [5.49, 8.27, 20.96], [7.44, 3.73, 20.95], [4.18, 5.51, 21.03], [-1.85, 8.2, 21.1], [0.94, 4.58, 22.5], [4.66, 0.11, 22.68], [4.01, 2.52, 22.71], [7.31, 6.68, 22.85], [1.63, 2.28, 22.88], [4.91, 6.83, 22.95], [2.52, 7.26, 22.93], [9.06, 2.08, 22.98], [-1.49, 4.5, 23.06], [-0.95, 9.18, 23.3], [1.77, 5.6, 24.48], [5.65, 8.3, 24.8], [5.53, 0.77, 24.76], [4.17, 5.52, 24.82], [4.64, 3.18, 25.0], [-1.8, 7.76, 24.89], [6.83, 3.4, 24.38], [2.06, 3.25, 25.04], [-0.59, 5.8, 24.9], [7.73, 1.21, 24.63], [5.51, 6.63, 44.51], [3.35, 4.84, 43.95], [4.52, 0.54, 43.71], [6.47, 6.06, 43.23], [2.76, 6.9, 42.43], [1.17, 4.63, 42.44], [0.02, 7.1, 42.22], [3.79, 2.78, 42.29], [5.45, 5.04, 42.23], [3.43, 8.2, 41.55], [-1.09, 4.48, 40.8], [3.25, 4.84, 40.44], [4.41, 7.52, 40.31], [-1.0, 7.77, 39.87], [6.71, 5.84, 39.73], [1.32, 6.27, 39.37], [0.03, 7.1, 38.66], [2.98, 3.35, 37.98], [4.44, 5.67, 38.03], [3.43, 8.17, 37.82], [0.61, 8.37, 37.67], [-0.85, 6.05, 37.64], [3.56, 4.62, 37.0], [2.26, 5.44, 36.28], [3.39, 1.26, 35.97], [4.59, 4.01, 35.77], [2.39, 8.78, 35.38], [0.32, 6.9, 35.19], [4.73, 7.35, 34.89], [3.43, 8.17, 34.16], [-0.16, 9.04, 33.48], [-1.98, 6.73, 33.53], [3.56, 4.61, 33.32], [0.73, 4.81, 33.17], [2.55, 7.11, 33.14], [3.69, 1.06, 32.49], [2.38, 1.89, 31.8], [0.28, 6.96, 31.45], [4.71, 0.4, 31.29], [2.53, 5.26, 30.83], [3.74, 7.95, 30.61], [4.79, 3.66, 30.4], [3.56, 4.57, 29.64], [-0.21, 5.58, 28.72], [1.41, 7.78, 29.1], [3.7, 1.06, 28.88], [4.27, 5.86, 28.77], [2.58, 3.54, 28.7], [0.55, 6.9, 27.92], [-0.57, 7.98, 27.2], [0.49, 3.41, 27.07], [1.71, 6.28, 26.82], [2.24, 2.0, 44.51], [0.08, 0.21, 43.95], [7.79, 5.17, 43.71], [3.19, 1.43, 43.23], [-0.51, 2.27, 42.43], [4.44, 9.26, 42.44], [6.57, 2.47, 42.22], [7.06, 7.41, 42.29], [2.18, 0.41, 42.23], [0.16, 3.58, 41.55], [2.18, 9.1, 40.8], [-0.02, 0.21, 40.44], [1.14, 2.89, 40.31], [5.54, 3.14, 39.87], [3.44, 1.21, 39.73], [7.87, 1.64, 39.37], [6.57, 2.47, 38.66], [6.25, 7.97, 37.98], [1.17, 1.04, 38.03], [0.16, 3.54, 37.82], [7.15, 3.74, 37.67], [5.69, 1.42, 37.64], [-2.99, 9.24, 37.0], [8.8, 0.81, 36.28], [6.67, 5.88, 35.97], [-1.95, 8.63, 35.77], [-0.88, 4.15, 35.38], [6.86, 2.27, 35.19], [1.46, 2.72, 34.89], [0.16, 3.54, 34.16], [6.38, 4.41, 33.48], [4.56, 2.1, 33.53], [-2.99, 9.23, 33.32], [7.28, 0.18, 33.17], [-0.72, 2.49, 33.14], [6.96, 5.68, 32.49], [5.69, 6.51, 31.72], [6.8, 2.3, 31.49], [-1.79, 5.02, 31.32], [9.12, 0.62, 30.81], [0.46, 3.3, 30.68], [-1.72, 8.28, 30.28], [-2.96, 9.22, 29.57], [6.5, 0.81, 28.98], [7.87, 3.19, 29.09], [6.92, 5.71, 29.06], [0.98, 1.29, 28.73], [5.9, 8.16, 28.62], [7.04, 2.11, 28.05], [5.66, 2.84, 27.37], [4.05, 7.56, 26.77], [8.22, 1.63, 26.88]], "largest_force_eV_per_A": 0.05}, "run_times": ["structure search with the learned potential PET-MAD and D3 (204 atoms): 835 s on 16 vCPUs (AMD EPYC).", "r²SCAN+rVV10 potentials and edges of a bulk crystal in our DFT code, 2 runs (13 to 40 atoms): 6 to 14 s each on 16 vCPUs (AMD EPYC).", "HSE06 band edges of a bulk crystal in our DFT code (40 atoms): 18 s on 60 vCPUs (AMD EPYC).", "HSE06 band edges of a bulk crystal in our DFT code (13 atoms): 21 s on 16 vCPUs (AMD EPYC).", "r²SCAN+rVV10 relaxation of a slab in our DFT code, 5 runs (100 to 204 atoms): 93 to 1,554 s each on 16 vCPUs (AMD EPYC, Intel Xeon).", "r²SCAN+rVV10 single point of a slab in our DFT code, 5 runs (100 to 204 atoms): 49 to 396 s each on 16 vCPUs (Intel Xeon)."]}